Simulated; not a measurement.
{"reaction": "Al(CH3)2Cl + SiHCl → Al(SiHCl2)(CH3)2", "what": "Insertion in the gas: SiHCl inserts into the Al–Cl bond.", "about": "One reaction of two uncharged molecules in the gas. The first is a precursor for atomic layer or chemical vapour deposition, a fragment of one or the product of its earlier exchanges, and the other a co-reactant, etchant, by-product or radical that it may meet. Such reactions run where doses overlap, and are only analogues of those on a surface. The reaction was listed by rule, so the same pair may react faster in another way, and its molecules may never have been made. Each is taken as a monomer, though some, such as BH3 and many of Al's, dimerise. Formulas show which atoms are joined, and no multiple bonds.", "method": {"program": "PySCF 2.15.1, in Gaussian basis sets with density fitting. Elements beyond Kr have scalar-relativistic core potentials, and lighter ones no relativity.", "search": "The learned potential OrbMol-v2 searched each molecule's shapes, conformers and spins. It sought the path from random guesses with the bonds half made, and by drawing the free molecules together, and followed each saddle down on both sides. Isomers of one complex are taken to interconvert freely.", "structures": "The lowest few forms of each molecule and the lowest path's saddles were relaxed in ωB97X-D3(BJ), in def2-TZVP with def2-SVP on C and H. So were that path's intermediates, and the reactants' complex and the deepest one where the potential binds them by over 34 kJ/mol, in one whole spin. That functional also gave the harmonic vibrations (by finite differences), the dipoles, the Mayer bond orders and the Hirshfeld charges, whose free atoms are spherical, spin-restricted Hartree–Fock ones.", "energies": "Single points on those structures in def2-TZVPD, with no counterpoise correction. ωB97M-V is the main method, and each molecule has the spin that is lowest in it. Open shells are unrestricted, and so is a singlet saddle, pair's complex or molecule with a partly filled d shell, where ωB97X-D3(BJ) finds that lower. Those states were tested for stability only in that functional, from which the others start. The d⁰ molecules of Cr, Ru and Os were tested too, unless a doubt says otherwise, but are taken as open shells only where all four functionals prefer that by 8 kJ/mol or more, since exact exchange favours it. Other singlet molecules are restricted and untested. r²SCAN has no exact exchange, and usually puts barriers too low. Spin–orbit coupling is left out, but for the levels of free O, OH and halogen atoms, which are from separate first-order PBE0 runs in our DFT code.", "CCSD(T)": "On restricted Hartree–Fock orbitals with a frozen core, in def2-TZVPP, plus MP2's change on going to def2-QZVPP. It isn't extrapolated to a complete basis. Transition metals' outer s and p shells, and the d shells of Ga to Br and In to I, are correlated in these valence bases with no counterpoise correction, which overbinds their saddles and complexes (by up to 26 kJ/mol, or 39%, in a few tests in MP2).", "thermal_terms": "Ideal gases at 1 bar, of rigid rotors with unscaled harmonic vibrations, each in one conformer. The entropy of modes under about 100 cm⁻¹ is damped by Grimme's formula. All the methods share these terms.", "rates": "Transition-state theory from the free reactants over each saddle, with Eckart's tunnelling. That is in series with their meeting, as hard spheres 5 Å across, and with the products' parting, by detailed balance with such a meeting (or for a single product, with its falling apart at kT/h). They're forward rates, in the limit of high pressure, with any complex in a steady state. An error of 10 kJ/mol changes one eightfold at 300 °C. The shared entropies' error can be tenfold too, and isn't in the spread."}, "known_errors": ["Against measurements on small molecules, ωB97M-V missed three of our five marks. Its reaction enthalpies are off by 7 kJ/mol on average (8%) in 27 cases with no transition metal, which passed, and by 20 (24%) in 14 with one, which missed. Its 16 rates of abstraction are off threefold on average, which passed. Its 12 other rates are off twentyfold, and their changes between like cases by 106%, which missed. The worst are its only two of transition metals: Ti(NMe2)4 with NH3 is ten million times too slow, for no known reason, and Fe(CO)4 with H2, which changes spin, 20,000 times too fast. Its 20 activation energies are off by 7 kJ/mol (42%), which missed. In that order CCSD(T), which lacks that Ti case, is off by 6%, 16%, elevenfold, eightfold and 21%. Four more cases have no calculated rate. Nearly all the rates are of silanes and germanes, and none is of Mo, W, Ru, Rh or Ir, nor of an exchange between centres, a silylation, an addition to an oxo or a transfer of O.", "In 47 random cases with a rate, most of them small, a separate search from other random starts gave one over ten times higher in 1 (2%), by 300,000 times, and over ten times lower in 2.", "DFT refines only the potential's lowest saddle for a stage, unless that fails. "], "molecules": {"Al(CH3)2Cl": {"spin": "singlet", "reacting_bonds": ["Al–Cl 2.11 Å, order 1.14"], "charges_e": ["Al +0.58"], "dipole_D": 2.18, "symmetry_number": 2}, "SiHCl": {"spin": "singlet", "dipole_D": 1.05, "symmetry_number": 1}, "Al(SiHCl2)(CH3)2": {"spin": "singlet", "reacting_bonds": ["Al–Si 2.44 Å, order 0.80", "Si–Cl 2.08 Å, order 1.08"], "charges_e": ["Al +0.51", "Si +0.18"], "dipole_D": 3.07, "symmetry_number": 1}}, "the_parted_bond_in_the_product": "Al–Cl 3.61 Å, order 0.05", "reaction_enthalpy_at_298_K_kJ_mol": {"ωB97M-V": -103.2, "PW6B95-D3(BJ)": -116.5, "PBE0-D3(BJ)": -132.8, "r²SCAN-D4": -130.0, "CCSD(T)": -110.0, "range": "29.6 kJ/mol, 25% of their mean size", "signs": "agree"}, "of_which_zero_point_kJ_mol": 9.3, "reaction_entropy_at_298_K_J_mol_K": -150.1, "ωB97M-V_reaction_free_energy_at_1_bar_kJ_mol": {"100 °C": -46.2, "200 °C": -30.0, "300 °C": -13.7, "400 °C": 2.5}, "paths": [{"whole_spin": "singlet", "tries": 64, "path": "The lowest found. A lower one may exist.", "stages": [{"no_barrier": "On the potential the free reactants can fall together into the product with no barrier. ωB97X-D3(BJ) single points at 24 places on that approach, from +1 to -144 kJ/mol over those molecules in their lowest spins, show none over 4 kJ/mol, though one between two of them wouldn't show, and that functional and basis tend to bind more than ωB97M-V does."}], "lowest_complexes_found": [{"what": "the reactants' complex", "enthalpy_over_the_free_reactants_at_298_K_kJ_mol": {"ωB97M-V": -104.3, "PW6B95-D3(BJ)": -111.6, "PBE0-D3(BJ)": -114.2, "r²SCAN-D4": -110.9, "range": "9.9 kJ/mol, 9% of their mean size", "signs": "agree"}, "entropy_at_298_K_J_mol_K": -176.9, "parting": ["Al–Cl 2.30 Å, order 0.60"], "forming": ["Al–Si 3.20 Å, order 0.04", "Si–Cl 2.31 Å, order 0.69"], "other_bonds_between_the_two": ["Al–Cl 2.31 Å, order 0.60"], "charge_on_the_first_reactants_atoms_e": 0.01}]}], "rates": {"no_saddle": "The methods enter only by the reaction's free energy, so their agreement says nothing of the rate's error.", "°C": [100, 200, 300, 400], "log10_rate_constant_cm3_per_molecule_and_s": {"hard spheres": [-9.4, -9.4, -9.4, -9.3]}, "ωB97M-V_log10_chance_per_collision": [0.0, 0.0, 0.0, 0.0], "ωB97M-V_limited_at_300_°C_by": "the reactants' meeting, so this is only a ceiling, and the need to line up can make the real rate far lower"}, "doubts": ["A single product has to lose its energy in collisions, so at a reactor's low pressure the rate can be far lower, or the product may fall apart in another way."], "run_times": ["search over shapes, conformers and spins, with the learned potential OrbMol-v2, 3 runs (3 to 13 atoms): 14 to 28 s each on 4 vCPUs (AMD EPYC, Intel Xeon).", "ωB97X-D3(BJ) relaxations and vibrations, and single points in four functionals, in PySCF, 2 runs (3 to 10 atoms): 33 to 141 s each on 4 vCPUs (AMD EPYC).", "ωB97X-D3(BJ) relaxations and vibrations, and single points in four functionals, in PySCF (13 atoms): 466 s on 8 vCPUs (AMD EPYC).", "search for a reaction's path, with the learned potential OrbMol-v2 (13 atoms): 287 s on 16 vCPUs (AMD EPYC).", "ωB97X-D3(BJ) single points along a path, in PySCF (13 atoms): 194 s on 8 vCPUs (AMD EPYC).", "ωB97X-D3(BJ) relaxation of a complex, its vibrations, and single points in four functionals, in PySCF (13 atoms): 444 s on 8 vCPUs (AMD EPYC).", "CCSD(T) in a triple-zeta basis, and MP2 in that and a quadruple-zeta one, in PySCF (10 atoms): 167 s on 8 vCPUs (AMD EPYC).", "CCSD(T) in a triple-zeta basis, and MP2 in that and a quadruple-zeta one, in PySCF (3 atoms): 40 s on 4 vCPUs (AMD EPYC).", "CCSD(T) in a triple-zeta basis, and MP2 in that and a quadruple-zeta one, in PySCF (13 atoms): 698 s on 16 vCPUs (AMD EPYC)."]}